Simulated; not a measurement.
{"series": "Covers on the 0.61 nm (100) film of Al3Sc (L12) with both faces ending in Al", "what_changes": "the element on its upper face, at 6.0 atoms per nm²", "about": "These values are gathered from the members' own records, and the series may have further members that aren't given here. A pair of members is compared in the methods that have both. The methods disagree on it if two put it in opposite orders, each by more than any stated margin, and it's otherwise too close to tell if one is within that margin. Signs are counted likewise. A percentage is null where the mean size is within the margin. Agreement between methods doesn't show that they're right.", "quantities": [{"quantity": "the change in the ballistic conductance along [010], in % of the bare film's", "methods_and_checks": ["Plane-wave DFT in VASP, for perfect, free-standing cuts through the crystal, relaxed in r²SCAN, and scaled to each other method's lattice. The cover has one atom in each repeat of the bare film, or 6.0 per nm². It's perfectly ordered, so it changes the bands but scatters nothing. Its atoms lie 4.1 Å apart, in rows that are 4.1 Å apart and run at 0° to [010] and 45° to [011]. Sizes are nominal. The ballistic conductance counts the open channels at 300 K, and isn't a resistivity. It hasn't been checked against measurements."], "members": [{"member": "Cl", "r²SCAN": -3.0, "PBEsol": -4.0, "RPBE": -5.0}, {"member": "F", "r²SCAN": 2.0, "PBEsol": 2.0, "RPBE": -2.0}, {"member": "H", "r²SCAN": -2.0, "PBEsol": -3.0, "RPBE": -7.0}, {"member": "N", "r²SCAN": -45.0, "PBEsol": -47.0, "RPBE": -49.0}, {"member": "O", "r²SCAN": -13.0, "PBEsol": -14.0, "RPBE": -16.0}], "agreement": {"margin": 3.0, "all methods": {"on_each_member's_sign": {"agree": 2, "disagree": 0, "too_close_to_tell": 3}, "on_each_pair's_order": {"agree": 8, "disagree": 0, "too_close_to_tell": 2}}, "PBEsol against r²SCAN": {"on_each_member's_sign": {"agree": 2, "disagree": 0, "too_close_to_tell": 3}, "on_each_pair's_order": {"agree": 9, "disagree": 0, "too_close_to_tell": 1}, "mean_difference": -1.0, "mean_absolute_difference_as_percent_of_the_mean_size": 7.7, "mean_absolute_difference_in_changes_between_members_as_percent_of_their_mean_size": 3.8}, "RPBE against r²SCAN": {"on_each_member's_sign": {"agree": 2, "disagree": 0, "too_close_to_tell": 3}, "on_each_pair's_order": {"agree": 8, "disagree": 0, "too_close_to_tell": 2}, "mean_difference": -3.6, "mean_absolute_difference_as_percent_of_the_mean_size": 27.7, "mean_absolute_difference_in_changes_between_members_as_percent_of_their_mean_size": 6.7}}}, {"quantity": "the change in the ballistic conductance along [011], in % of the bare film's", "methods_and_checks": ["Plane-wave DFT in VASP, for perfect, free-standing cuts through the crystal, relaxed in r²SCAN, and scaled to each other method's lattice. The cover has one atom in each repeat of the bare film, or 6.0 per nm². It's perfectly ordered, so it changes the bands but scatters nothing. Its atoms lie 4.1 Å apart, in rows that are 4.1 Å apart and run at 0° to [010] and 45° to [011]. Sizes are nominal. The ballistic conductance counts the open channels at 300 K, and isn't a resistivity. It hasn't been checked against measurements."], "members": [{"member": "Cl", "r²SCAN": -15.0, "PBEsol": -16.0, "RPBE": -17.0}, {"member": "F", "r²SCAN": -8.0, "PBEsol": -7.0, "RPBE": -11.0}, {"member": "H", "r²SCAN": -1.0, "PBEsol": -2.0, "RPBE": -8.0}, {"member": "N", "r²SCAN": -50.0, "PBEsol": -52.0, "RPBE": -53.0}, {"member": "O", "r²SCAN": -29.0, "PBEsol": -31.0, "RPBE": -33.0}], "agreement": {"margin": 3.0, "all methods": {"on_each_member's_sign": {"agree": 4, "disagree": 0, "too_close_to_tell": 1}, "on_each_pair's_order": {"agree": 9, "disagree": 0, "too_close_to_tell": 1}}, "PBEsol against r²SCAN": {"on_each_member's_sign": {"agree": 4, "disagree": 0, "too_close_to_tell": 1}, "on_each_pair's_order": {"agree": 10, "disagree": 0}, "mean_difference": -1.0, "mean_absolute_difference_as_percent_of_the_mean_size": 6.8, "mean_absolute_difference_in_changes_between_members_as_percent_of_their_mean_size": 5.9}, "RPBE against r²SCAN": {"on_each_member's_sign": {"agree": 4, "disagree": 0, "too_close_to_tell": 1}, "on_each_pair's_order": {"agree": 9, "disagree": 0, "too_close_to_tell": 1}, "mean_difference": -3.8, "mean_absolute_difference_as_percent_of_the_mean_size": 18.4, "mean_absolute_difference_in_changes_between_members_as_percent_of_their_mean_size": 9.2}}}]}